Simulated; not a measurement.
{"formula": "MgZr2Cu2", "space_group": "P4_2/mnm", "property": "magnetic ground state among collinear orders", "method": {"name": "r²SCAN", "program": "dft", "known_error": "On metals with no moment on V to Ni or in an f shell in our tests, it told rightly whether a magnet has a net moment or is an antiferromagnet in 4 of 7, gave moments to 7 of 18 that have no magnetic order, and made weak magnets' moments several times too large. Its competing phases and elements may have used any of our builds. Put on one zero, their energies agreed within 0.13 meV per atom in nine of ten, but about one magnetic run in fifty ended in another state."}, "notes": ["The moments are spins alone, and a site's is that within a sphere whose radius is about 0.4 of its atom's shortest bond.", "A label such as Zr1 counts that element's sites, in the structure's order.", "The polarisation is averaged over about 0.1 eV."], "caution": "Some of these results are doubtful; see the notes after them.", "structure": {"cell": {"a": 7.338, "c": 6.661}, "sites": [["Mg", "4d", 0, 0.5, 0.25], ["Zr", "4f", 0.152, 0.152, 0], ["Zr", "4g", 0.3095, 0.6905, 0], ["Cu", "8j", 0.3761, 0.3761, 0.2027]], "relaxed_in": "r²SCAN", "starting_structure": "a guess, made by putting other elements into another crystal's structure, and relaxing or resizing it with learned potentials"}, "values": {"magnetic_order": "ferromagnetic", "kind_of_order_is_decided_in_this_method": false, "net_moment_μB_per_formula_unit": 0.97, "magnetisation_T": 0.13, "site_moments_μB": {"Zr1": 0.25, "Zr2": 0.15, "Cu": 0.05}, "spin_polarisation_at_fermi_level_percent": 35, "list_of_orders": [{"order": "parallel spins", "energy_meV_per_magnetic_atom": 0}, {"order": "spins opposed in half of the Zr1–Zr1 pairs at 3.16 Å, half of the Zr1–Zr2 pairs at 3.58 Å, half of the Zr2–Zr2 pairs at 3.95 Å, half at 5.03 Å and half of the Zr1–Zr1 pairs at 5.16 Å (0.2 μB on only 5/8 of the Zr)", "energy_meV_per_magnetic_atom": 4.6}, {"order": "spins opposed in all of the Zr1–Zr1 pairs at 3.16 Å, half of the Zr1–Zr2 pairs at 3.58 Å, all of the Zr2–Zr2 pairs at 3.95 Å, half at 5.03 Å and half of the Zr1–Zr1 pairs at 5.16 Å", "energy_meV_per_magnetic_atom": 4.7}]}, "ground_state": {"method": "r²SCAN", "program": "dft", "energy_above_hull_meV_per_atom": 0}, "notes_on_the_results": {"notes": ["By their coarse meshes of k-points, the list's energies can be several meV off.", "The magnetic order is undecided, since the lowest states are too close to rank with confidence. One of them has opposed spins and no net moment, and the values are for another. DFT often gives a metal weak moments that the real one lacks, so this one's may not be real.", "This is the lowest state found from 43 collinear starts. The list's distances and energies, per Zr, are from rougher runs with fewer k-points, on the structure relaxed from parallel spins. With the two compared states relaxed and with the full k-points, the best other state (spins opposed in all of the Zr1–Zr1 pairs at 3.16 Å, half of Zr1–Zr2 at 3.58 Å, all of Zr2–Zr2 at 3.95 Å, half at 5.03 Å and half of Zr1–Zr1 at 5.16 Å) lies 3.1 meV per Zr higher. The list leaves out further states, from +6.0 up."]}}